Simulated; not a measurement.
{"property": "how strain changes a point defect's energies", "host": "β-Si3N4", "formula": "Si3N4", "defect": "an interstitial Ta", "symbol": "Ta_i", "method": "Plane-wave PAW DFT, in a supercell of 168 sites with one k-point away from Γ, Gaussian smearing of 0.01 eV and no symmetry, at 0 K and without vibrations, dispersion or spin–orbit coupling. Each charge starts from its own lowest site, structure and spin, which a search of many sites, rebonded shapes and random moves had found in r²SCAN and HSE06, without strain. HSE06 relaxed the atoms to 0.005 eV/Å without strain, and to 0.01 at each strain of the series. DD-r²SCAN and r²SCAN each moved the atoms again, without strain. Each method has its own lattice and elastic constants, and its cutoff's middle is 510 eV in HSE06, 570 eV in DD-r²SCAN and 570 eV in r²SCAN. DD-r²SCAN is a dielectric-dependent global hybrid on r²SCAN, whose 24.8% of exact exchange is the inverse of r²SCAN's optical permittivity. Each relaxed cell was searched for lower electronic states, with an open shell's net spin held. A strained one starts from the unstrained structure and magnetic order, so another form may come lower under strain. Dipoles come from the stress less the perfect supercell's, averaged over the defect's own symmetry. Charged formation energies have Kumagai and Oba's correction, with r²SCAN's static permittivity and its slope in the strain. Their dipoles take the band edge's own slope, in place of the program's estimated offset.", "known_error": "Against measurements, and as a share of their mean size, HSE06 missed the volumes of 12 dopants in Si, Ge, GaAs and diamond by 20% on average, the pressure shifts of 16 levels in Si, Ge, GaAs and InP by 19%, and the traceless dipoles of 6 defects in Si and diamond by 26%, with every clear sign right. Most of those levels' shifts are largely the band's own. No other host was checked, and so no oxide or nitride.", "definitions": "Strain and stress are positive in tension. The conventional cell's a lies along x and its b in the plane of x and y, and tensors are listed as xx, yy, zz, yz, xz and xy. The elastic dipole is minus the formation energy's slope in the strain, with the atoms' chemical potentials fixed. The relaxation volume is that energy's slope in the pressure, where 1 Å³ is 6.24 meV/GPa. It's the crystal's change of volume at a fixed number of sites. An atom's listed neighbours are only its nearest, and may leave out bonds that are over about a tenth longer. A charged defect's values depend on where its electrons go, and have the Fermi level tied to the valence band's top unless they name the conduction band. Where a strain splits either edge, dipoles and slopes take its mean, while the series takes the highest valence state and the lowest conduction one. Under biaxial strain the crystal is a film on the named plane with a free face, and under uniaxial stress a bar along the named direction with free sides, both by linear elasticity. Slopes are for the printed orientation under each equivalent plane or direction. The series takes at each sign the one that lowers the energy most, as if the defect could turn. Each charge is oriented and turned by itself, so the difference of two charges' printed slopes needn't be a level's. The values hold only for the printed form and its copies under the host's symmetry. Any form on an unlike site or along an unlike bond wasn't strained, though it can lie close in energy and have slopes of the other sign.", "notes": ["By the search it can also take the charge -2 and +3, at which it wasn't strained.", "All the methods share a supercell and k-point that needn't have the host's symmetry. Where an unpaired electron has nearly equal orbitals to choose from, that can pick one or turn the dipole."], "host_crystal": {"space_group": "P6_3/m", "a_b_c_Å": {"HSE06": [7.598, 7.598, 2.903], "DD-r²SCAN": [7.566, 7.566, 2.892], "r²SCAN": [7.605, 7.605, 2.906]}, "volume_per_atom_Å3": {"HSE06": 10.36, "DD-r²SCAN": 10.24, "r²SCAN": 10.4}, "bulk_modulus_GPa": {"HSE06": 257, "DD-r²SCAN": 269, "r²SCAN": 254}, "elastic_constants_in_HSE06_GPa": {"C11": 439, "C12": 199, "C13": 116, "C33": 571, "C44": 109, "C66": 120}, "band_gap_eV": {"HSE06": 5.78, "DD-r²SCAN": 7.01, "r²SCAN": 4.99}, "gap_under_pressure_meV_per_GPa": {"HSE06": 13.8, "DD-r²SCAN": 14.1, "r²SCAN": 14.4}, "dipole_to_add_per_unit_charge_for_the_conduction_band_in_HSE06_eV": [-4.3, -4.3, 21.1, 0.0, 0.0, 0.0]}, "states": [{"charge": 2, "net_spin_μB": 3, "structure_in_HSE06": {"point_group_within_0.04_Å": "-3", "in_words": "One Ta lies between the sites, with 6 N at 2.37 Å and 6 Si at 2.85 Å. The largest moments, in μB, are 2.15 on Ta.", "nearest_atoms_Å": ["Ta 0.00 0.00 0.00", "N 2.25 -0.20 -0.71", "N 0.96 -2.05 0.71", "N -1.30 -1.85 -0.71", "N 1.30 1.85 0.71", "N -0.96 2.05 -0.71", "N -2.25 0.20 0.71", "Si -2.24 -1.58 0.76", "Si 2.24 1.58 -0.76", "Si 0.24 -2.73 -0.76", "Si 2.49 -1.16 0.76", "Si -0.24 2.73 0.76", "Si -2.49 1.16 -0.76"]}, "Bader_charges_and_volumes_in_HSE06": "Ta +1.47 e and 17.0 Å³; the perfect host's N -2.39 e and 15.7 Å³; the perfect host's Si +3.19 e and 3.2 Å³", "elastic_dipole_eV": {"HSE06": [6.9, 6.9, 4.3, 0.0, 0.0, 0.0], "DD-r²SCAN": [7.9, 7.9, 3.8, 0.0, 0.0, 0.0], "r²SCAN": [7.2, 7.2, 4.6, 0.0, 0.0, 0.0]}, "relaxation_volume_Å3": {"HSE06": 3.8, "DD-r²SCAN": 3.9, "r²SCAN": 4.1}, "relaxation_volume_with_the_Fermi_level_at_the_conduction_band_Å3": {"HSE06": 8.2, "DD-r²SCAN": 8.4, "r²SCAN": 8.7}, "slopes_of_the_formation_energy": {"meV_per_%_of_biaxial_strain": {"(0 0 1)": {"HSE06": -120, "DD-r²SCAN": -142, "r²SCAN": -126}}, "meV_per_%_of_strain_under_uniaxial_stress": {"[1 0 0], [1 1 0], [0 1 0]": {"HSE06": -34, "DD-r²SCAN": -41, "r²SCAN": -37}}}}, {"charge": 1, "net_spin_μB": 2, "structure_in_HSE06": {"point_group_within_0.04_Å": "-1", "in_words": "One Ta lies between the sites, with 6 N at 2.40 to 2.41 Å and 6 Si at 2.77 to 2.83 Å. The largest moments, in μB, are 1.42 on Ta.", "nearest_atoms_Å": ["Ta 0.00 0.00 0.00", "N 2.28 -0.21 -0.72", "N -1.33 -1.86 -0.72", "N 1.33 1.86 0.72", "N -2.28 0.21 0.72", "N -0.97 2.07 -0.74", "N 0.97 -2.07 0.74", "Si 0.25 -2.65 -0.76", "Si -0.25 2.65 0.76", "Si 2.23 1.55 -0.76", "Si -2.23 -1.55 0.76", "Si 2.47 -1.15 0.76", "Si -2.47 1.15 -0.76"]}, "Bader_charges_and_volumes_in_HSE06": "Ta +1.06 e and 18.3 Å³", "elastic_dipole_eV": {"HSE06": [7.1, 0.4, 10.7, 0.1, -0.4, -0.3], "DD-r²SCAN": [8.2, 1.0, 10.2, 0.2, -0.4, -0.4], "r²SCAN": [7.9, 0.5, 11.1, 0.1, -0.4, -0.4]}, "relaxation_volume_Å3": {"HSE06": 3.7, "DD-r²SCAN": 3.8, "r²SCAN": 4.0}, "relaxation_volume_with_the_Fermi_level_at_the_conduction_band_Å3": {"HSE06": 5.9, "DD-r²SCAN": 6.0, "r²SCAN": 6.3}, "slopes_of_the_formation_energy": {"meV_per_%_of_biaxial_strain": {"(0 0 1)": {"HSE06": -31, "DD-r²SCAN": -52, "r²SCAN": -40}}, "meV_per_%_of_strain_under_uniaxial_stress": {"[1 0 0]": {"HSE06": -57, "DD-r²SCAN": -66, "r²SCAN": -64}, "[1 1 0]": {"HSE06": 18, "DD-r²SCAN": 16, "r²SCAN": 19}, "[0 1 0]": {"HSE06": 12, "DD-r²SCAN": 5, "r²SCAN": 10}}}}, {"charge": 0, "net_spin_μB": 1, "structure_in_HSE06": {"point_group_within_0.04_Å": "-3", "in_words": "One Ta lies between the sites, with 6 N at 2.44 Å and 6 Si at 2.76 Å. The largest moments, in μB, are 0.72 on Ta.", "nearest_atoms_Å": ["Ta 0.00 0.00 0.00", "N 0.96 -2.11 0.75", "N -0.96 2.11 -0.75", "N 2.31 -0.22 -0.75", "N 1.35 1.89 0.75", "N -2.31 0.22 0.75", "N -1.35 -1.89 -0.75", "Si 2.17 1.52 -0.76", "Si -0.24 2.64 0.76", "Si 2.40 -1.11 0.76", "Si 0.24 -2.64 -0.76", "Si -2.17 -1.52 0.76", "Si -2.40 1.11 -0.76"]}, "Bader_charges_and_volumes_in_HSE06": "Ta +0.70 e and 19.4 Å³", "elastic_dipole_eV": {"HSE06": [0.5, 0.5, 18.8, 0.0, 0.0, 0.0], "DD-r²SCAN": [1.2, 1.2, 18.3, 0.0, 0.0, 0.0], "r²SCAN": [1.1, 1.1, 19.4, 0.0, 0.0, 0.0]}, "relaxation_volume_Å3": {"HSE06": 3.8, "DD-r²SCAN": 3.9, "r²SCAN": 4.3}, "slopes_of_the_formation_energy": {"meV_per_%_of_biaxial_strain": {"(0 0 1)": {"HSE06": 67, "DD-r²SCAN": 50, "r²SCAN": 55}}, "meV_per_%_of_strain_under_uniaxial_stress": {"[1 0 0], [1 1 0], [0 1 0]": {"HSE06": 19, "DD-r²SCAN": 15, "r²SCAN": 16}}}}], "levels": [{"transition": "(+2/+1)", "above_the_valence_band_eV": {"HSE06": 3.12, "DD-r²SCAN": 3.8, "r²SCAN": 2.48}, "growth_of_its_distance_from_the_valence_band_meV_per_GPa": {"HSE06": -1, "DD-r²SCAN": -1, "r²SCAN": 0}, "growth_of_its_distance_from_the_conduction_band_meV_per_GPa": {"HSE06": 15, "DD-r²SCAN": 15, "r²SCAN": 15}}, {"transition": "(+1/0)", "above_the_valence_band_eV": {"HSE06": 3.73, "DD-r²SCAN": 4.42, "r²SCAN": 3.03}, "growth_of_its_distance_from_the_valence_band_meV_per_GPa": {"HSE06": 1, "DD-r²SCAN": 0, "r²SCAN": 2}, "growth_of_its_distance_from_the_conduction_band_meV_per_GPa": {"HSE06": 13, "DD-r²SCAN": 14, "r²SCAN": 13}}], "agreement_of_the_methods": "Each of the defect's volumes and slopes has 3 methods. Of the 15 that aren't close to zero, they agree on every sign, and their range is a median 14% of the largest size.", "series_in_HSE06": {"hydrostatic_pressure": {"volume_change_%": [-1.5, 0.0, 1.5], "pressure_GPa": [3.96, 0.0, -3.74], "band_gap_eV": [5.837, 5.784, 5.731], "charge_+2": {"change_in_formation_energy_meV": [92, 0, -88], "the_same_at_the_conduction_band_meV": [198, 0, -194], "mean_distance_from_Ta_to_its_6_nearest_N_Å": [2.363, 2.373, 2.382]}, "charge_+1": {"change_in_formation_energy_meV": [90, 0, -85], "the_same_at_the_conduction_band_meV": [143, 0, -138], "mean_distance_from_Ta_to_its_6_nearest_N_Å": [2.395, 2.404, 2.414]}, "charge_0": {"change_in_formation_energy_meV": [94, 0, -90], "mean_distance_from_Ta_to_its_6_nearest_N_Å": [2.428, 2.437, 2.446]}, "(+2/+1)_above_the_valence_band_eV": [3.12, 3.122, 3.125], "(+1/0)_above_the_valence_band_eV": [3.738, 3.734, 3.729]}, "biaxial_strain_on_(0 0 1)": {"strain_%": [-2.0, -1.0, 0.0, 1.0, 2.0], "stress_GPa": [-12.24, -6.02, 0.0, 5.8, 11.34], "volume_change_per_unit_strain": 1.59, "band_gap_eV": [5.433, 5.61, 5.784, 5.918, 5.763], "rise_of_the_valence_top_beyond_its_mean_slope_meV": [2, 1, 0, 1, 4], "charge_+2": {"change_in_formation_energy_meV": [270, 127, 0, -109, -197], "the_same_at_the_conduction_band_meV": [-431, -220, 0, 159, -239], "mean_distance_from_Ta_to_its_6_nearest_N_Å": [2.339, 2.356, 2.373, 2.389, 2.407]}, "charge_+1": {"change_in_formation_energy_meV": [89, 37, 0, -24, -34], "the_same_at_the_conduction_band_meV": [-262, -136, 0, 110, -55], "mean_distance_from_Ta_to_its_6_nearest_N_Å": [2.37, 2.387, 2.404, 2.422, 2.439]}, "charge_0": {"change_in_formation_energy_meV": [-115, -63, 0, 71, 147], "mean_distance_from_Ta_to_its_6_nearest_N_Å": [2.402, 2.42, 2.437, 2.454, 2.472]}, "(+2/+1)_above_the_valence_band_eV": [2.94, 3.032, 3.122, 3.207, 3.285], "(+1/0)_above_the_valence_band_eV": [3.53, 3.634, 3.734, 3.829, 3.915]}, "uniaxial_stress_along_[1 0 0]_unless_another_is_named": {"strain_%": [-1.0, 0.0, 1.0], "stress_GPa": [-3.38, 0.0, 3.43], "volume_change_per_unit_strain": 0.46, "band_gap_eV": [5.732, 5.784, 5.831], "charge_+2": {"change_in_formation_energy_meV": [49, 0, -20], "the_same_at_the_conduction_band_meV": [-55, 0, 74], "mean_distance_from_Ta_to_its_6_nearest_N_Å": [2.368, 2.373, 2.378]}, "charge_+1": {"direction": ["[1 1 0]", null, "[1 0 0]"], "change_in_formation_energy_meV": [-14, 0, -48], "the_same_at_the_conduction_band_meV": [-66, 0, -1], "mean_distance_from_Ta_to_its_6_nearest_N_Å": [2.4, 2.404, 2.41]}, "charge_0": {"change_in_formation_energy_meV": [-17, 0, 21], "mean_distance_from_Ta_to_its_6_nearest_N_Å": [2.432, 2.437, 2.442]}, "(+2/+1)_above_the_valence_band_eV": [3.059, 3.122, 3.094], "(+1/0)_above_the_valence_band_eV": [3.731, 3.734, 3.803]}}, "run_times": ["HSE06 relaxation and search for lower states of the perfect supercell, in the DFT code (168 atoms): 25 s on one H200.", "HSE06 relaxation and search for lower states, in the DFT code, 3 runs (169 atoms): 24 to 43 s each on one H200.", "HSE06 relaxations and searches for lower states under strain of the perfect supercell, in the DFT code, 3 runs (168 atoms): 36 to 72 s each on one H200.", "HSE06 relaxations and searches for lower states under strain, in the DFT code, 3 runs (169 atoms): 133 to 273 s each on one H200.", "HSE06 relaxations and searches for lower states under strain of the perfect supercell, in the DFT code (168 atoms): 38 s on one H100.", "DD-r²SCAN relaxation and search for lower states of the perfect supercell, in the DFT code (168 atoms): 33 s on one H100.", "DD-r²SCAN relaxation and search for lower states, in the DFT code, 3 runs (169 atoms): 33 to 57 s each on one H200.", "r²SCAN relaxation and search for lower states of the perfect supercell, in the DFT code (168 atoms): 95 s on 8 vCPUs (AMD EPYC).", "r²SCAN relaxation and search for lower states, in the DFT code, 3 runs (169 atoms): 161 to 333 s each on 8 vCPUs (AMD EPYC)."]}